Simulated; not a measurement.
{"formula": "Sr3CaBi2O9", "space_group": "P-1", "property": "orbital make-up of the electronic states", "method": {"name": "r²SCAN, with Löwdin's projections of the states", "program": "our DFT code", "known_error": "In our tests on 61 crystals, our DFT code and VASP agreed within 0.05 eV on a centre and 1 point on a share nine times in ten, but another choice of orbitals often changes a share by 10 to 60% of itself, and typically moves a centre by 0.1 eV, or by 0.3 for an early metal's d and 0.7 for a metal's p."}, "notes": ["Our DFT code projects the states on free atoms' orbitals, made orthogonal by Löwdin's method, and our own script averages over energy, so counts and shares are approximate.", "A shell's centre is the mean energy of the middle 80% of its filled states, over all its element's atoms, and its marks are the means around their 10% and 90% points. Its count includes its share of the bonds, so a formally empty shell has one too.", "What a shell has below the lowest energy that is counted, as in the 2s bands of N, O and F, is left out, so its count can be short.", "Energies are from the valence-band top, and states are counted down to −12 eV, or −17 for Bi 6s. A shell may have gaps between its marks, so its centre is a mean and needn't be a level. Weight in a distant band can pull a mark far out, and the centre too.", "The shares of the highest filled and the lowest empty state are means over any states that are degenerate with them. Those within 0.3 eV can differ, since a flatter band nearby can outweigh that state.", "The rest of the states lies in shells that aren't named, such as most elements' outer s, or in no orbital, as between the atoms. Most metals' empty p shells aren't projected on, so their neighbours' counts and shares take in part of that weight.", "The empty d shells of Sr and Ca are projected on for the shares, and not for the counts.", "The d shells of Sr and Ca are wide enough to take in part of the neighbours' states, so their weight in the filled states can be too high.", "These states are calculated without spin–orbit coupling, which would split Bi 6p.", "The remaining notes are on the crystal's structure and ground state.", "The gap in r²SCAN is typically 20 to 30% too narrow, by our tests."], "structure": {"cell": {"a": 5.972, "b": 8.351, "c": 10.296, "alpha": 113.63, "beta": 106.68, "gamma": 90.54}, "sites": [["Sr", "2i", 0.1364, 0.4184, 0.3339], ["Sr", "2i", 0.1888, 0.9183, 0.3492], ["Sr", "2i", 0.4712, 0.2716, 0.0147], ["Ca", "2i", 0.3392, 0.3289, 0.6668], ["Bi", "1a", 0, 0, 0], ["Bi", "1c", 0, 0.5, 0], ["Bi", "2i", 0.3388, 0.8408, 0.6713], ["O", "2i", 0.0092, 0.815, 0.5199], ["O", "2i", 0.0084, 0.7924, 0.0692], ["O", "2i", 0.2078, 0.4716, 0.8659], ["O", "2i", 0.1984, 0.8675, 0.8569], ["O", "2i", 0.2847, 0.5755, 0.6197], ["O", "2i", 0.2879, 0.5397, 0.1805], ["O", "2i", 0.308, 0.1535, 0.1761], ["O", "2i", 0.4022, 0.1072, 0.7453], ["O", "2i", 0.498, 0.8077, 0.512]], "relaxed_in": "r²SCAN", "starting_structure": "a guess, made by putting other elements into another crystal's structure, and relaxing or resizing it with learned potentials"}, "values": {"filled_shells": {"Bi 6s": {"electrons_per_atom": 1.0, "centre_eV": -8.31, "lower_mark_eV": -10.1, "upper_mark_eV": -7.0}, "Bi 6p": {"electrons_per_atom": 1.1, "centre_eV": -3.53, "lower_mark_eV": -4.6, "upper_mark_eV": -2.3}, "O 2p": {"electrons_per_atom": 5.1, "centre_eV": -1.42, "lower_mark_eV": -3.8, "upper_mark_eV": -0.4}}, "shares_within_0.3_eV_of_the_valence_band_top_percent": {"O 2p": 95, "Sr 4d": 2, "Ca 3d": 1, "the rest": 2}, "shares_within_0.3_eV_of_the_conduction_band_bottom_percent": {"O 2p": 59, "Bi 6s": 24, "Bi 6p": 3, "Sr 4d": 3, "the rest": 11}, "shares_of_the_highest_filled_state_percent": {"O 2p": 96, "Sr 4d": 2, "the rest": 2}, "shares_of_the_lowest_empty_state_percent": {"O 2p": 57, "Bi 6s": 21, "Bi 6p": 2, "Sr 4d": 2, "the rest": 19}}, "ground_state": {"method": "r²SCAN", "program": "our DFT code", "energy_above_hull_meV_per_atom": 0, "magnetic_order": "none"}, "run_times": {"this_property": ["Our DFT code, r²SCAN single point with density of states, 2 runs (30 atoms, 60 k-points, 560-point k-mesh for the density of states): 2.1 to 2.7 min each on 16 vCPUs (AMD EPYC).", "Of these, the runs added for the analysis of the shells (methods run: r²SCAN) used 34 vCPU-minutes.", "Of these, the runs added for the analysis of the band edges (methods run: r²SCAN) used 43 vCPU-minutes.", "A calculation may also rest on runs that weren't added for it."]}}